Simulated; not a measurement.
{"property": "ideal tensile strength", "host": "Ru", "host_structure": "hcp", "load": "tension along [2 -1 -1 3]", "series": ["Ideal strengths of hcp Ru", "The ideal strength of hcp crystals in tension along [2 -1 -1 3]"], "definition": "The crystal is stretched along [2 -1 -1 3], which is z, with its atoms and the other five stresses relaxed. The x axis is along [0 1 -1 0]. The ideal strength is the first peak of the true stress against the engineering strain, along a path that keeps the cell's periodicity and the symmetry that the load leaves. It is an upper bound for a crystal with no defects, and real ones usually fail far below it.", "method": "r²SCAN, PBEsol and RPBE each relaxed the crystal and followed its own path, in VASP 6.6.1 (a patched build), in a cell of 2 atoms with 13,122 k-points and Methfessel–Paxton smearing of 0.16 eV. All values are from plane waves to 600 eV and the PAW dataset Ru_sv_GW. Stresses were corrected for the basis's Pulay stress. An optimiser of ours relaxed whatever the load's symmetry leaves free, until what was left should change the stress by about 1% or 0.02 GPa, though a point, even the peak, can be some 6% high where the crystal is about to give way. The highest point was then nudged, within that symmetry, and relaxed again more tightly. A fall of under 2% or 0.12 GPa isn't counted as a peak. The peak is the highest calculated point, so its strain can be off by half a step, and its stress can be about 2% low. The runs had no spin, and at the highest stress a start from parallel moments found no lower state. r²SCAN's path was tested near its highest stress, and further back if it was unstable there. The test took the phonons by finite displacements (Phonopy), at the 16 wavevectors of a supercell of 32 atoms with 192 k-points, and long waves in every direction from the elastic constants under that stress. It misses instabilities at other wavevectors, and any that has healed by that strain. Wavevectors are in the conventional cell's reciprocal vectors. There is no spin–orbit coupling, zero-point motion or temperature.", "known_errors": "On the cases calculated so far, the main method missed its check against published measurements, most of them taken from abstracts or at second hand: the limit in tension should be at least the strength of the best whiskers, nanowires and sheets, and was 2.4 times that at the median of 31 axes. But it was over 10% below in 5, mostly fcc metals along [1 1 0], whose measurements are themselves doubtful. Over all, the order was right in 84% of the pairs whose measurements differ by over 30%. In a sample of cases, a finer k-mesh with less smearing moved most peaks by under 1%, but several metals' by up to 7%. Where a curve pauses, the mesh can also decide whether that pause counts as the first peak, and so change the value severalfold. Single points in a second code, our DFT code, on the same structures gave most peak stresses within 2%, and all over 1 GPa within 6%. A metal's first slope is less certain than its peak. ", "peak_stress_GPa": {"r2SCAN": 32.1, "PBEsol": 33.5, "RPBE": 28.5}, "agreement": "The methods span 5 GPa, or 16% of their mean size.", "strain_at_the_peak_percent": {"r2SCAN": 11.1, "PBEsol": 11.3, "RPBE": 11.1}, "how_the_path_ends": {"r2SCAN, PBEsol and RPBE": "The stress passes through a smooth peak."}, "earlier_instability": "In r²SCAN the path becomes unstable at about 5.2% strain and 22.4 GPa, which is 70% of its highest stress, by a soft phonon at q = (0, 0.5, 0). Beyond that the crystal would leave this path. It may fail there, or turn into a less symmetric form that carries more, which wasn't followed.", "peak_stress_over_modulus_under_this_load_r2SCAN": 0.061, "unstrained_crystal": {"space_group": "P6_3/mmc (194)", "conventional_cell_to_which_the_indices_refer": {"r2SCAN": {"a_ang": 2.704, "c_ang": 4.26, "gamma": 120.0}, "PBEsol": {"a_ang": 2.692, "c_ang": 4.247, "gamma": 120.0}, "RPBE": {"a_ang": 2.735, "c_ang": 4.311, "gamma": 120.0}}, "modulus_under_this_load_from_the_elastic_constants_r2SCAN_GPa": 530, "the_same_from_a_parabola_through_the_path's_first_three_points_r2SCAN_GPa": 529, "structure_r2SCAN": {"cell_ang": [[0.0, -2.283, 1.449], [2.342, 1.142, -0.725], [0.0, 2.283, 3.597]], "atoms_ang": ["Ru 1.561 0.571 0.899", "Ru 0.781 0.571 3.422"]}}, "path_r2SCAN": {"columns": ["strain_percent", "stress_GPa", "energy_meV_per_atom", "volume_change_percent", "strain_along_x_percent", "strain_along_y_percent", "the_Ru–Ru_bond_that_stretches_most_ang"], "rows": ["0.0 | 0.01 | 0.0 | 0.0 | 0.0 | 0.0 | 2.641", "1.0 | 5.11 | 2.1 | 0.5 | -0.2 | -0.3 | 2.664", "2.5 | 12.1 | 12.9 | 1.3 | -0.5 | -0.7 | 2.7", "5.0 | 21.8 | 48.1 | 2.5 | -1.0 | -1.4 | 2.761", "7.5 | 28.6 | 99.8 | 3.7 | -1.3 | -2.3 | 2.826", "8.8 | 30.6 | 129.8 | 4.2 | -1.4 | -2.8 | 2.86", "10.0 | 31.9 | 161.1 | 4.6 | -1.6 | -3.4 | 2.895", "11.1 | 32.1 | 188.7 | 4.9 | -1.7 | -4.0 | 2.927", "12.5 | 31.6 | 224.6 | 5.2 | -1.8 | -4.8 | 2.971", "15.0 | 25.7 | 281.4 | 5.1 | -1.9 | -6.8 | 3.058"]}, "tests_of_stability_r2SCAN": {"columns": ["strain_percent", "lowest_phonon", "stiffness_of_the_softest_long_wave_GPa"], "rows": ["5.0 | 1.16 THz at q = (0, 0.5, 0) | 141.3", "7.5 | 3.58i THz at q = (0, 0.5, 0) | 84.8", "10.0 | 4.63i THz at q = (0, 0.5, 0) | 22.2"]}, "path_PBEsol_strain_percent_and_stress_GPa": "0.0 0.02; 1.0 5.3; 2.5 12.5; 5.0 22.5; 7.5 29.6; 10.0 33.2; 11.3 33.5; 12.5 33.3; 13.1 32.5; 13.8 31.2; 15.0 27.0", "path_RPBE_strain_percent_and_stress_GPa": "0.0 0.02; 1.0 4.58; 2.5 10.8; 5.0 19.4; 7.5 25.4; 8.8 27.1; 10.0 28.3; 11.1 28.5; 12.5 28.1; 15.0 22.9", "at_the_highest_stress_r2SCAN": {"space_group": "C2/c (15)", "stresses_xx_yy_zz_yz_xz_xy_GPa_tension_positive": [-0.01, -0.01, 32.1, 0.01, 0.0, 0.0], "bonds_in_the_cell_with_their_lengths_unstrained_and_here_ang": ["2 Ru–Ru: 2.64 to 2.93", "2 Ru–Ru: 2.64 to 2.69", "2 Ru–Ru: 2.70 to 2.75", "4 Ru–Ru: 2.70 to 2.68", "2 Ru–Ru: 2.64 to 2.61"], "structure": {"cell_ang": [[0.0, -2.193, 1.656], [2.303, 1.096, -0.828], [0.0, 2.193, 3.949]], "atoms_ang": ["Ru 1.574 0.548 0.987", "Ru 0.729 0.548 3.790"]}}, "run_times": ["r²SCAN relaxation of the crystal, in VASP (2 atoms): 491 s on 16 vCPUs (AMD EPYC).", "r²SCAN relaxations along the path, in VASP, 4 runs (2 atoms): 1,147 to 1,844 s each on 16 vCPUs (AMD EPYC, Intel Xeon).", "r²SCAN single point at the peak, and a trial of moments, in VASP (2 atoms): 2,146 s on 16 vCPUs (AMD EPYC).", "r²SCAN phonons and stiffness of the unstrained crystal, in VASP (36 atoms): 9,406 s on 32 vCPUs (AMD EPYC).", "r²SCAN phonons and stiffness of the strained crystal, in VASP, 3 runs (32 atoms): 12,585 to 20,073 s each on 32 vCPUs (AMD EPYC).", "PBEsol relaxation of the crystal, in VASP (2 atoms): 73 s on 16 vCPUs (AMD EPYC).", "PBEsol relaxations along the path, in VASP, 2 runs (2 atoms): 949 to 1,396 s each on 16 vCPUs (AMD EPYC).", "RPBE relaxation of the crystal, in VASP (2 atoms): 80 s on 16 vCPUs (AMD EPYC).", "RPBE relaxations along the path, in VASP, 2 runs (2 atoms): 635 to 1,508 s each on 16 vCPUs (AMD EPYC, Intel Xeon)."]}